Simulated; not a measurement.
{"property": "how strain changes a point defect's energies", "host": "4H-SiC", "formula": "SiC", "defect": "an interstitial Mo", "symbol": "Mo_i", "method": "Plane-wave PAW DFT, in a supercell of 400 sites with one k-point at Γ, Gaussian smearing of 0.01 eV and no symmetry, at 0 K and without vibrations, dispersion or spin–orbit coupling. Each charge starts from its own lowest site, structure and spin, which a search of many sites, rebonded shapes and random moves had found in r²SCAN and HSE06, without strain. HSE06 relaxed the atoms to 0.005 eV/Å without strain, and to 0.01 at each strain of the series. DD-r²SCAN and r²SCAN each moved the atoms again, without strain. Each method has its own lattice and elastic constants, and its cutoff's middle is 390 eV in HSE06, 450 eV in DD-r²SCAN and 450 eV in r²SCAN. DD-r²SCAN is a dielectric-dependent global hybrid on r²SCAN, whose 15.1% of exact exchange is the inverse of r²SCAN's optical permittivity. G₀W₀ gives only the slope of the host's gap, on r²SCAN's orbitals and lattice and among 6×6×2 k-points. Each relaxed cell was searched for lower electronic states, with an open shell's net spin held. A strained one starts from the unstrained structure and magnetic order, so another form may come lower under strain. Dipoles come from the stress less the perfect supercell's, averaged over the defect's own symmetry. Charged formation energies have Kumagai and Oba's correction, with r²SCAN's static permittivity and its slope in the strain. Their dipoles take the band edge's own slope, in place of the program's estimated offset.", "known_error": "Against measurements, and as a share of their mean size, HSE06 missed the volumes of 12 dopants in Si, Ge, GaAs and diamond by 20% on average, the pressure shifts of 16 levels in Si, Ge, GaAs and InP by 19%, and the traceless dipoles of 6 defects in Si and diamond by 26%, with every clear sign right. Most of those levels' shifts are largely the band's own. No other host was checked, and so no oxide or nitride.", "definitions": "Strain and stress are positive in tension. The conventional cell's a lies along x and its b in the plane of x and y, and tensors are listed as xx, yy, zz, yz, xz and xy. The elastic dipole is minus the formation energy's slope in the strain, with the atoms' chemical potentials fixed. The relaxation volume is that energy's slope in the pressure, where 1 Å³ is 6.24 meV/GPa. It's the crystal's change of volume at a fixed number of sites. An atom's listed neighbours are only its nearest, and may leave out bonds that are over about a tenth longer. A charged defect's values depend on where its electrons go, and have the Fermi level tied to the valence band's top unless they name the conduction band. Where a strain splits either edge, dipoles and slopes take its mean, while the series takes the highest valence state and the lowest conduction one. Under biaxial strain the crystal is a film on the named plane with a free face, and under uniaxial stress a bar along the named direction with free sides, both by linear elasticity. Slopes are for the printed orientation under each equivalent plane or direction. The series takes at each sign the one that lowers the energy most, as if the defect could turn. Each charge is oriented and turned by itself, so the difference of two charges' printed slopes needn't be a level's. The values hold only for the printed form and its copies under the host's symmetry. Any form on an unlike site or along an unlike bond (basal instead of along c, or the reverse) wasn't strained, though it can lie close in energy and have slopes of the other sign.", "notes": ["At the charge +2: Another spin lay close in the search, so the spin is uncertain.", "By the search it can also take the charge +3, at which it wasn't strained."], "host_crystal": {"space_group": "P6_3mc", "a_b_c_Å": {"HSE06": [3.073, 3.073, 10.056], "DD-r²SCAN": [3.069, 3.069, 10.048], "r²SCAN": [3.078, 3.078, 10.077]}, "volume_per_atom_Å3": {"HSE06": 10.28, "DD-r²SCAN": 10.25, "r²SCAN": 10.33}, "bulk_modulus_GPa": {"HSE06": 233, "DD-r²SCAN": 235, "r²SCAN": 227}, "elastic_constants_in_HSE06_GPa": {"C11": 528, "C12": 115, "C13": 58, "C33": 577, "C44": 171, "C66": 207}, "band_gap_eV": {"HSE06": 3.15, "DD-r²SCAN": 3.51, "r²SCAN": 2.61}, "gap_under_pressure_meV_per_GPa": {"HSE06": 2.4, "DD-r²SCAN": 3.0, "r²SCAN": 2.2, "G₀W₀": 4.4}, "dipole_to_add_per_unit_charge_for_the_conduction_band_in_HSE06_eV": [-2.6, -2.6, 6.7, 0.0, 0.0, 0.0]}, "states": [{"charge": 2, "net_spin_μB": 2, "structure_in_HSE06": {"point_group_within_0.04_Å": "m", "in_words": "One Mo lies between the sites, with 6 C at 2.14 to 2.30 Å, 3 Si at 2.19 to 2.23 Å and 3 Si at 2.56 to 2.57 Å. The largest moments, in μB, are 1.02 on Mo and 0.13 on C.", "nearest_atoms_Å": ["Mo 0.00 0.00 0.00", "C 1.58 0.91 1.12", "C -0.01 -1.86 1.11", "C -1.61 0.92 1.11", "Si 1.72 0.99 -0.93", "Si 0.02 -2.04 -0.92", "Si -1.75 1.04 -0.92", "C -1.55 -0.89 -1.42", "C 1.54 -0.92 -1.44", "C -0.03 1.80 -1.44", "Si -1.61 -0.93 1.76", "Si 1.60 -0.95 1.77", "Si -0.02 1.86 1.77"]}, "Bader_charges_and_volumes_in_HSE06": "Mo +0.58 e and 11.4 Å³; the perfect host's C -2.87 e and 16.3 Å³; the perfect host's Si +2.87 e and 4.3 Å³", "elastic_dipole_eV": {"HSE06": [25.9, 28.1, 8.3, 0.1, 0.1, -1.9], "DD-r²SCAN": [26.7, 29.0, 9.2, 0.1, 0.1, -2.0], "r²SCAN": [26.7, 28.8, 9.1, 0.1, 0.2, -1.9]}, "relaxation_volume_Å3": {"HSE06": 14.2, "DD-r²SCAN": 14.7, "r²SCAN": 15.2}, "relaxation_volume_with_the_Fermi_level_at_the_conduction_band_Å3": {"HSE06": 15.0, "DD-r²SCAN": 15.7, "r²SCAN": 15.9}, "slopes_of_the_formation_energy": {"meV_per_%_of_biaxial_strain": {"(0 0 1)": {"HSE06": -523, "DD-r²SCAN": -539, "r²SCAN": -539}}, "meV_per_%_of_strain_under_uniaxial_stress": {"[1 0 0], [1 1 0]": {"HSE06": -193, "DD-r²SCAN": -201, "r²SCAN": -202}, "[0 1 0]": {"HSE06": -234, "DD-r²SCAN": -243, "r²SCAN": -242}}}}, {"charge": 1, "net_spin_μB": 1, "structure_in_HSE06": {"point_group_within_0.04_Å": "3m", "in_words": "One Mo lies between the sites, with 6 C at 2.19 to 2.30 Å, 3 Si at 2.19 Å and 3 Si at 2.56 Å. The largest moments, in μB, are 0.56 on Mo.", "nearest_atoms_Å": ["Mo 0.00 0.00 0.00", "Si -1.74 -1.00 -0.88", "Si 0.00 2.01 -0.88", "C -1.61 -0.93 1.16", "C 0.00 1.86 1.16", "Si 1.74 -1.00 -0.88", "C 1.61 -0.93 1.16", "C 1.57 0.91 -1.42", "C -1.57 0.91 -1.42", "C 0.00 -1.81 -1.42", "Si 1.60 0.92 1.77", "Si -1.60 0.92 1.77", "Si 0.00 -1.84 1.77"]}, "Bader_charges_and_volumes_in_HSE06": "Mo +0.20 e and 12.0 Å³", "elastic_dipole_eV": {"HSE06": [25.9, 25.9, 10.7, 0.0, 0.0, 0.0], "DD-r²SCAN": [26.7, 26.7, 11.8, 0.0, 0.0, 0.0], "r²SCAN": [26.6, 26.6, 11.4, 0.0, 0.0, 0.0]}, "relaxation_volume_Å3": {"HSE06": 14.3, "DD-r²SCAN": 14.8, "r²SCAN": 15.2}, "relaxation_volume_with_the_Fermi_level_at_the_conduction_band_Å3": {"HSE06": 14.7, "DD-r²SCAN": 15.3, "r²SCAN": 15.5}, "slopes_of_the_formation_energy": {"meV_per_%_of_biaxial_strain": {"(0 0 1)": {"HSE06": -497, "DD-r²SCAN": -513, "r²SCAN": -512}}, "meV_per_%_of_strain_under_uniaxial_stress": {"[1 0 0], [1 1 0], [0 1 0]": {"HSE06": -197, "DD-r²SCAN": -205, "r²SCAN": -205}}}}, {"charge": 0, "net_spin_μB": 0, "structure_in_HSE06": {"point_group_within_0.1_Å": "3m", "in_words": "One Mo lies between the sites, with 3 Si at 2.20 Å, 6 C at 2.21 to 2.30 Å and 3 Si at 2.48 Å.", "nearest_atoms_Å": ["Mo 0.00 0.00 0.00", "Si -1.75 -1.01 -0.86", "Si 0.00 2.02 -0.86", "Si 1.75 -1.01 -0.86", "C -1.66 -0.96 1.08", "C 0.00 1.92 1.08", "C 1.66 -0.96 1.08", "C 1.56 0.90 -1.43", "C -1.56 0.90 -1.43", "C 0.00 -1.80 -1.43", "Si 1.56 0.90 1.70", "Si -1.56 0.90 1.70", "Si 0.00 -1.80 1.70"]}, "Bader_charges_and_volumes_in_HSE06": "Mo -0.01 e and 12.4 Å³", "elastic_dipole_eV": {"HSE06": [26.6, 26.6, 7.4, 0.0, 0.0, 0.0], "DD-r²SCAN": [27.6, 27.6, 8.2, 0.0, 0.0, 0.0], "r²SCAN": [27.4, 27.4, 7.9, 0.0, 0.0, 0.0]}, "relaxation_volume_Å3": {"HSE06": 13.9, "DD-r²SCAN": 14.4, "r²SCAN": 14.7}, "slopes_of_the_formation_energy": {"meV_per_%_of_biaxial_strain": {"(0 0 1)": {"HSE06": -518, "DD-r²SCAN": -538, "r²SCAN": -535}}, "meV_per_%_of_strain_under_uniaxial_stress": {"[1 0 0], [1 1 0], [0 1 0]": {"HSE06": -205, "DD-r²SCAN": -214, "r²SCAN": -214}}}}], "levels": [{"transition": "(+2/+1)", "above_the_valence_band_eV": {"HSE06": 0.84, "DD-r²SCAN": 0.97, "r²SCAN": 0.48}, "growth_of_its_distance_from_the_valence_band_meV_per_GPa": {"HSE06": 0, "DD-r²SCAN": 1, "r²SCAN": 0}, "growth_of_its_distance_from_the_conduction_band_meV_per_GPa": {"HSE06": 2, "DD-r²SCAN": 2, "r²SCAN": 2}}, {"transition": "(+1/0)", "above_the_valence_band_eV": {"HSE06": 1.85, "DD-r²SCAN": 2.04, "r²SCAN": 1.46}, "growth_of_its_distance_from_the_valence_band_meV_per_GPa": {"HSE06": -3, "DD-r²SCAN": -3, "r²SCAN": -3}, "growth_of_its_distance_from_the_conduction_band_meV_per_GPa": {"HSE06": 5, "DD-r²SCAN": 6, "r²SCAN": 5}}], "agreement_of_the_methods": "Each of the defect's volumes and slopes has 3 methods. Of the 13 that aren't close to zero, they agree on every sign, and their range is a median 4% of the largest size.", "series_in_HSE06": {"hydrostatic_pressure": {"volume_change_%": [-1.5, 0.0, 1.5], "pressure_GPa": [3.6, 0.0, -3.38], "band_gap_eV": [3.154, 3.146, 3.137], "charge_+2": {"change_in_formation_energy_meV": [316, 0, -303], "the_same_at_the_conduction_band_meV": [332, 0, -321], "mean_distance_from_Mo_to_its_6_nearest_C_Å": [2.215, 2.226, 2.236]}, "charge_+1": {"change_in_formation_energy_meV": [318, 0, -305], "the_same_at_the_conduction_band_meV": [326, 0, -314], "mean_distance_from_Mo_to_its_6_nearest_C_Å": [2.233, 2.244, 2.256]}, "charge_0": {"change_in_formation_energy_meV": [309, 0, -296], "mean_distance_from_Mo_to_its_3_nearest_Si_Å": [2.193, 2.199, 2.205]}, "(+2/+1)_above_the_valence_band_eV": [0.837, 0.835, 0.833], "(+1/0)_above_the_valence_band_eV": [1.838, 1.847, 1.857]}, "biaxial_strain_on_(0 0 1)": {"strain_%": [-2.0, -1.0, 0.0, 1.0, 2.0], "stress_GPa": [-13.71, -6.58, 0.0, 6.06, 11.62], "volume_change_per_unit_strain": 1.8, "band_gap_eV": [2.986, 3.073, 3.146, 3.145, 3.042], "rise_of_the_valence_top_beyond_its_mean_slope_meV": [14, 3, 0, 62, 158], "charge_+2": {"change_in_formation_energy_meV": [1108, 539, 0, -391, -698], "the_same_at_the_conduction_band_meV": [788, 393, 0, -393, -906], "mean_distance_from_Mo_to_its_6_nearest_C_Å": [2.204, 2.214, 2.226, 2.237, 2.25]}, "charge_+1": {"change_in_formation_energy_meV": [1035, 508, 0, -428, -807], "the_same_at_the_conduction_band_meV": [875, 435, 0, -429, -911], "mean_distance_from_Mo_to_its_6_nearest_C_Å": [2.222, 2.233, 2.244, 2.256, 2.269]}, "charge_0": {"change_in_formation_energy_meV": [1074, 528, 0, -509, -998], "mean_distance_from_Mo_to_its_3_nearest_Si_Å": [2.167, 2.183, 2.199, 2.215, 2.232]}, "(+2/+1)_above_the_valence_band_eV": [0.762, 0.804, 0.835, 0.798, 0.726], "(+1/0)_above_the_valence_band_eV": [1.887, 1.867, 1.847, 1.767, 1.657]}, "uniaxial_stress_along_[1 0 0]_unless_another_is_named": {"strain_%": [-1.0, 0.0, 1.0], "stress_GPa": [-5.12, 0.0, 4.87], "volume_change_per_unit_strain": 0.71, "band_gap_eV": [3.04, 3.146, 3.068], "rise_of_the_valence_top_beyond_its_mean_slope_meV": [55, 0, 50], "charge_+2": {"direction": ["[1 0 0]", null, "[0 1 0]"], "change_in_formation_energy_meV": [296, 0, -136], "the_same_at_the_conduction_band_meV": [84, 0, -292], "mean_distance_from_Mo_to_its_6_nearest_C_Å": [2.221, 2.226, 2.23]}, "charge_+1": {"change_in_formation_energy_meV": [252, 0, -147], "the_same_at_the_conduction_band_meV": [146, 0, -225], "mean_distance_from_Mo_to_its_6_nearest_C_Å": [2.24, 2.244, 2.249]}, "charge_0": {"change_in_formation_energy_meV": [205, 0, -205], "mean_distance_from_Mo_to_its_3_nearest_Si_Å": [2.192, 2.199, 2.205]}, "(+2/+1)_above_the_valence_band_eV": [0.791, 0.835, 0.825], "(+1/0)_above_the_valence_band_eV": [1.8, 1.847, 1.789]}}, "run_times": ["HSE06 relaxation and search for lower states of the perfect supercell, in the DFT code (400 atoms): 36 s on one H200.", "HSE06 relaxation and search for lower states, in the DFT code, 3 runs (401 atoms): 1,132 to 1,705 s each on 16 vCPUs (AMD EPYC, Intel Xeon).", "HSE06 relaxations and searches for lower states under strain of the perfect supercell, in the DFT code, 4 runs (400 atoms): 63 to 113 s each on one H200.", "HSE06 relaxations and searches for lower states under strain, in the DFT code, 3 runs (401 atoms): 10,928 to 13,997 s each on 16 vCPUs (AMD EPYC, Intel Xeon).", "DD-r²SCAN relaxation and search for lower states of the perfect supercell, in the DFT code (400 atoms): 45 s on one H100.", "DD-r²SCAN relaxation and search for lower states, in the DFT code, 3 runs (401 atoms): 54 to 75 s each on one H100.", "r²SCAN relaxation and search for lower states of the perfect supercell, in the DFT code (400 atoms): 122 s on 16 vCPUs (AMD EPYC).", "r²SCAN relaxation and search for lower states, in the DFT code, 3 runs (401 atoms): 288 to 474 s each on 16 vCPUs (Intel Xeon)."]}